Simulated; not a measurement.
{"material": "P-4m2 Si₃Ge(112) [diamond structure (110)] on Pbca HfO₂(010)", "family": "junctions of semiconductors and insulators", "design": {"substrate": "HfO2 Pbca", "film": "Si3Ge", "fit": 1}, "method": "One abrupt interface between two stoichiometric slabs in vacuum, at 0 K, with the film strained to the substrate. Indices are on the axes of each space group's standard setting. Each crystal was relaxed beforehand in r²SCAN+rVV10 in VASP. The learned potential PET-MAD ranked its faces and endings, and with D3 chose the arrangement, and but for magnetic metals and some other magnets set the film's thinning and inner displacements and each slab's far face, which DFT holds as they are. r²SCAN+rVV10 in our DFT code (PAW, 480 eV, dipole correction) relaxed up to 6 Å on each side of the interface, and the same atoms of each slab alone, for up to three pairs of endings. The values are those of the pair with the highest work of separation less the cost of its two cuts, which is the potential's less what the bare slabs gain in DFT. Band edges are those of the unstrained bulk crystals in HSE06, plus any spin–orbit shift from r²SCAN in VASP, lined up by the atoms' potentials in each slab's middle, and followed to the interface along any field there.", "check_against_measurements": {"summary": "The valence offsets were compared with published measurements on 103 pairs, whatever face was measured, and the conduction offsets on 40, many of them derived from measured gaps. They were 0.91 and 0.93 eV off (root mean square). Half of the valence offsets were within 0.38 eV, but 19 missed by over 1 eV, and the worst by 3.9 eV. Sorted afterwards, those with a face that is said to be made neutral by a partly filled plane, or with a warning of a field, did no better than predicting no change, and those with a gap of over 6 eV were about 1.2 eV off. The work and the dipole are unchecked. About a fifth of the library was added after this comparison: most of its magnets, ordered alloys and semimetals, every crystal of over 24 atoms, and those with Pr, Nd or a noble gas.", "properties": {"valence offset": {"bar": "missed, with a mean error in a change of 0.92 eV, against a bar of 0.35 and 1.76 for predicting no change", "least_change_taken_as_resolved": "0.95 eV"}, "conduction offset": {"bar": "missed, with a mean error in a change of 0.70 eV, against a bar of 0.35 and 1.42 for predicting no change", "least_change_taken_as_resolved": "0.95 eV"}}}, "warnings": ["Si₃Ge is a small ordered cell, which stands for a crystal whose mixed atoms are usually disordered. Its gap and band edges may differ from a random one's by a few tenths of an eV.", "Nothing tests how far the two crystals would react in time, or whether this interface could be grown. Other faces, endings or oxygen contents can give very different values."], "caution": "Some of these results are doubtful; see the notes after them.", "substrate": {"formula": "HfO2", "space_group": "Pbca", "lattice_lengths_A": [5.037, 9.968, 5.214], "face": "(010)", "cells_in_the_ending": 1, "outer_planes_before_relaxing": "O₂, Hf₂ at 0.9 Å, O₂ at 1.8 Å, O₂ at 2.3 Å", "on_the_relaxed_bare_face": "each element's outermost atom lies at a depth of 0.0 Å for O and 0.9 Å for Hf", "hse06_gap_eV": 6.01, "r2scan_rvv10_gap_without_spin_orbit_coupling_eV": 4.88, "spin_orbit_coupling_included": true, "bare_ionisation_energy_eV": 8.81, "bare_electron_affinity_eV": 2.8}, "film": {"formula": "Si3Ge", "space_group": "P-4m2", "lattice_lengths_A": [3.868, 3.868, 5.496], "face": "(112)", "cells_in_the_ending": 1, "outer_planes_before_relaxing": "Si₃Ge, Si₃Ge at 2.0 Å", "on_the_relaxed_bare_face": "each element's outermost atom lies at a depth of 0.0 Å for Ge and 0.2 Å for Si", "note": "The lattice lengths are the unstrained crystal's, and the bare levels the strained film's.", "hse06_gap_eV": 0.82, "r2scan_rvv10_gap_without_spin_orbit_coupling_eV": 0.47, "spin_orbit_coupling_included": true, "bare_ionisation_energy_eV": 5.27, "bare_electron_affinity_eV": 4.45}, "fit": "2 cells of Si₃Ge(112) on 3 of HfO₂(010), with [1-10] along [001], in 78.8 Å² and 248 atoms; the film is strained by −2.6% and −4.7% in the plane and +2.7% along its normal", "values": {"valence_offset_eV": 5.01, "conduction_offset_eV": -0.17, "work_of_separation_J_per_m2": 1.85, "shortest_distance_across_A": 1.71, "interface_dipole_eV": 1.48, "alignment": "straddling (type I), with the lower conduction edge in Si₃Ge and the higher valence edge in Si₃Ge"}, "standard_errors": {}, "definitions": {"valence_offset_eV": "The film's valence edge less the substrate's.", "conduction_offset_eV": "The film's conduction edge less the substrate's.", "work_of_separation_J_per_m2": "The energy to part the interface into two relaxed slabs, with the film still strained.", "shortest_distance_across_A": "The shortest distance between an atom of the substrate and one of the film.", "interface_dipole_eV": "How far joining raises the film's levels against the substrate's, from where a common vacuum level puts them."}, "search": ["the learned potential PET-MAD, with D3's dispersion, relaxed 32 placings, and has a work of separation of 2.21 J/m² for this one", "HfO₂ ends, before relaxing and in one cell of its face, in O₂, Hf₂ at 0.9 Å, O₂ at 1.8 Å, O₂ at 2.3 Å", "Si₃Ge ends, before relaxing and in one cell of its face, in Si₃Ge, Si₃Ge at 2.0 Å", "Si₃Ge's indices are on its ordered cell's axes, and its (112) is the (110) face of its parent diamond structure", "the far face of Si₃Ge, away from the interface, is capped with hydrogen, which the count of atoms includes"], "other_endings": [], "bonding": "shortest distance across 1.71 Å (Si–O, the film's atom first); contacts within 1.17 times their covalent radii and 0.7 Å of both atoms' shortest: Si–O 6.3 per nm² at 1.71–1.75 Å, Ge–Hf 5.1 per nm² at 2.73–3.03 Å, Si–Hf 1.3 per nm² at 2.84 Å", "structure": {"cell_A": [[0.0, 5.214, 0.0], [-15.111, 0.0, 0.0], [0.0, 0.0, 57.6]], "symbols": "O O Hf Hf O O O O Hf Hf O O O O Hf Hf O O O O Hf Hf O O O O Hf Hf O O O O Hf Hf O O O O Hf Hf O O O O Hf Hf O O O O Hf Hf O O O O Hf Hf O O O O Hf Hf O O O O Hf Hf O O O O Hf Hf O O O O Hf Hf O O O O Hf Hf O O O O Hf Hf O O O O Hf Hf O O O O Hf Hf O O O O Hf Hf O O O O Hf Hf O O O O Hf Hf O O O O Hf Hf O O O O Hf Hf O O O O Hf Hf O O Si Ge Si Si Si Ge Si Si Si Ge Si Si Si Ge Si Si Si Ge Si Si Si Ge Si Si Si Ge Si Si Si Ge Si Si Si Ge Si Si Si Ge Si Si Si Ge Si Si Si Ge Si Si H H H H Si Ge Si Si Si Ge Si Si Si Ge Si Si Si Ge Si Si Si Ge Si Si Si Ge Si Si Si Ge Si Si Si Ge Si Si Si Ge Si Si Si Ge Si Si Si Ge Si Si Si Ge Si Si H H H H", "substrate_atoms": 144, "positions_from_the_learned_potential_A": [[-5.5, 4.41, 6.87], [-8.02, 3.42, 6.86], [-6.38, 2.94, 7.87], [-8.9, 4.88, 7.87], [-7.59, 1.2, 8.68], [-10.11, 1.41, 8.68], [-7.52, 3.92, 9.29], [-5.0, 3.9, 9.29], [-8.8, 2.38, 10.13], [-6.28, 0.23, 10.13], [-9.44, 0.66, 11.07], [-6.92, 1.95, 11.07], [-6.9, 4.57, 11.88], [-9.42, 3.25, 11.88], [-6.27, 2.79, 12.83], [-8.79, 5.03, 12.83], [-5.05, 1.24, 13.74], [-7.57, 1.36, 13.74], [-10.06, 3.97, 14.21], [-7.54, 3.85, 14.21], [-8.84, 2.42, 15.12], [-6.33, 0.18, 15.12], [-8.22, 0.64, 16.06], [-5.7, 1.96, 16.06], [-5.7, 4.57, 16.88], [-8.22, 3.25, 16.88], [-6.33, 2.79, 17.81], [-8.84, 5.03, 17.81], [-7.54, 1.24, 18.72], [-10.06, 1.36, 18.72], [-7.57, 3.97, 19.19], [-5.05, 3.85, 19.19], [-8.79, 2.42, 20.11], [-6.27, 0.18, 20.11], [-9.54, 0.77, 21.23], [-6.95, 1.94, 21.14], [-6.95, 4.59, 21.92], [-9.38, 3.31, 21.91], [-6.25, 2.84, 22.82], [-8.76, 5.12, 22.87], [-4.99, 1.36, 23.82], [-7.52, 1.39, 23.87], [-10.06, 4.06, 24.19], [-7.51, 3.96, 24.33], [-8.8, 2.6, 25.1], [-6.23, 0.3, 25.26], [-7.8, 1.37, 26.42], [-5.08, 1.61, 26.37], [-0.46, 4.41, 6.87], [-2.98, 3.42, 6.86], [-1.35, 2.94, 7.87], [-3.86, 4.88, 7.87], [-2.55, 1.2, 8.68], [-5.07, 1.41, 8.68], [-2.48, 3.92, 9.29], [-15.07, 3.9, 9.29], [-3.77, 2.38, 10.13], [-1.25, 0.23, 10.13], [-4.4, 0.66, 11.07], [-1.88, 1.95, 11.07], [-1.86, 4.57, 11.88], [-4.38, 3.25, 11.88], [-1.23, 2.79, 12.83], [-3.75, 5.03, 12.83], [-0.01, 1.24, 13.74], [-2.53, 1.36, 13.74], [-5.02, 3.97, 14.21], [-2.51, 3.85, 14.21], [-3.81, 2.42, 15.12], [-1.29, 0.18, 15.12], [-3.18, 0.64, 16.06], [-0.66, 1.96, 16.06], [-0.66, 4.57, 16.88], [-3.18, 3.25, 16.88], [-1.29, 2.79, 17.81], [-3.81, 5.03, 17.81], [-2.51, 1.24, 18.72], [-5.02, 1.36, 18.72], [-2.53, 3.97, 19.19], [-0.01, 3.85, 19.19], [-3.75, 2.42, 20.11], [-1.23, 0.18, 20.11], [-4.44, 0.68, 21.11], [-1.9, 1.94, 21.08], [-1.9, 4.53, 21.84], [-4.44, 3.28, 21.9], [-1.18, 2.78, 22.75], [-3.74, 5.04, 22.79], [-15.06, 1.28, 23.8], [-2.45, 1.29, 23.66], [-4.99, 4.07, 24.32], [-2.43, 3.85, 24.14], [-3.63, 2.42, 25.03], [-1.26, 0.19, 25.12], [-2.58, 1.17, 26.13], [-15.08, 1.39, 26.37], [-10.54, 4.41, 6.87], [-13.05, 3.42, 6.86], [-11.42, 2.94, 7.87], [-13.94, 4.88, 7.87], [-12.63, 1.2, 8.68], [-0.03, 1.41, 8.68], [-12.55, 3.92, 9.29], [-10.04, 3.9, 9.29], [-13.84, 2.38, 10.13], [-11.32, 0.23, 10.13], [-14.48, 0.66, 11.07], [-11.96, 1.95, 11.07], [-11.94, 4.57, 11.88], [-14.46, 3.25, 11.88], [-11.3, 2.79, 12.83], [-13.82, 5.03, 12.83], [-10.09, 1.24, 13.74], [-12.6, 1.36, 13.74], [-15.1, 3.97, 14.21], [-12.58, 3.85, 14.21], [-13.88, 2.42, 15.12], [-11.36, 0.18, 15.12], [-13.25, 0.64, 16.06], [-10.74, 1.96, 16.06], [-10.74, 4.57, 16.88], [-13.25, 3.25, 16.88], [-11.36, 2.79, 17.81], [-13.88, 5.03, 17.81], [-12.58, 1.24, 18.72], [-15.1, 1.36, 18.72], [-12.6, 3.97, 19.19], [-10.09, 3.85, 19.19], [-13.82, 2.42, 20.11], [-11.3, 0.18, 20.11], [-14.5, 0.67, 21.12], [-12.01, 1.89, 21.13], [-11.93, 4.5, 21.83], [-14.48, 3.26, 21.86], [-11.19, 2.71, 22.74], [-13.79, 4.99, 22.76], [-10.07, 1.36, 24.1], [-12.57, 1.11, 23.87], [-15.01, 3.91, 24.27], [-12.48, 3.67, 24.04], [-13.75, 2.4, 25.08], [-11.52, 5.1, 25.26], [-13.21, 4.22, 26.29], [-12.1, 1.59, 26.31], [-13.64, 4.95, 49.57], [-0.46, 1.05, 49.56], [-11.76, 1.06, 49.54], [-2.36, 4.9, 49.54], [-11.75, 2.32, 47.58], [-13.67, 3.67, 47.57], [-2.33, 3.66, 47.55], [-0.47, 2.3, 47.55], [-2.3, 4.93, 45.6], [-11.78, 1.04, 45.58], [-0.44, 1.06, 45.57], [-13.69, 4.91, 45.56], [-0.41, 2.32, 43.61], [-2.33, 3.65, 43.6], [-13.65, 3.66, 43.59], [-11.8, 2.3, 43.58], [-13.64, 4.93, 41.62], [-0.45, 1.04, 41.61], [-11.77, 1.06, 41.6], [-2.36, 4.9, 41.59], [-11.76, 2.32, 39.63], [-13.68, 3.65, 39.62], [-2.34, 3.66, 39.61], [-0.48, 2.3, 39.6], [-2.32, 4.93, 37.64], [-11.8, 1.04, 37.63], [-0.46, 1.06, 37.62], [-13.71, 4.9, 37.61], [-0.44, 2.32, 35.64], [-2.37, 3.65, 35.64], [-13.69, 3.66, 35.62], [-11.83, 2.3, 35.62], [-13.68, 4.93, 33.65], [-0.49, 1.04, 33.65], [-11.81, 1.06, 33.63], [-2.4, 4.9, 33.63], [-11.76, 2.32, 31.69], [-13.7, 3.63, 31.66], [-2.38, 3.71, 31.6], [-0.54, 2.33, 31.64], [-2.36, 4.87, 29.53], [-11.71, 0.98, 29.74], [-0.51, 1.05, 29.7], [-13.71, 5.0, 29.73], [-0.41, 2.33, 27.75], [-9.97, 3.8, 27.42], [-13.6, 3.68, 27.87], [-11.76, 2.31, 27.83], [-13.64, 3.99, 50.71], [-0.49, 2.04, 50.74], [-11.73, 1.99, 50.71], [-2.37, 3.95, 50.69], [-6.09, 4.95, 49.57], [-8.02, 1.05, 49.56], [-4.21, 1.06, 49.54], [-9.91, 4.9, 49.54], [-4.2, 2.32, 47.58], [-6.12, 3.67, 47.57], [-9.88, 3.66, 47.55], [-8.02, 2.3, 47.55], [-9.86, 4.93, 45.6], [-4.23, 1.04, 45.58], [-7.99, 1.06, 45.57], [-6.14, 4.91, 45.56], [-7.96, 2.32, 43.61], [-9.89, 3.65, 43.6], [-6.1, 3.66, 43.59], [-4.24, 2.3, 43.58], [-6.08, 4.93, 41.62], [-8.01, 1.04, 41.61], [-4.22, 1.06, 41.6], [-9.92, 4.9, 41.59], [-4.2, 2.32, 39.63], [-6.13, 3.65, 39.62], [-9.89, 3.66, 39.61], [-8.04, 2.3, 39.6], [-9.88, 4.93, 37.64], [-4.25, 1.04, 37.63], [-8.01, 1.06, 37.62], [-6.16, 4.9, 37.61], [-8.0, 2.32, 35.64], [-9.92, 3.65, 35.64], [-6.13, 3.66, 35.62], [-4.28, 2.3, 35.62], [-6.12, 4.93, 33.65], [-8.04, 1.04, 33.65], [-4.25, 1.06, 33.63], [-9.95, 4.9, 33.63], [-4.21, 2.32, 31.67], [-6.14, 3.67, 31.65], [-9.91, 3.67, 31.65], [-8.06, 2.33, 31.68], [-9.83, 4.82, 29.61], [-4.24, 1.07, 29.66], [-8.08, 1.1, 29.73], [-6.2, 5.01, 29.69], [-7.92, 2.4, 27.81], [-2.32, 3.7, 27.41], [-6.24, 3.98, 27.64], [-4.51, 2.49, 27.77], [-6.09, 3.99, 50.71], [-8.04, 2.04, 50.74], [-4.18, 1.99, 50.71], [-9.92, 3.95, 50.69]], "relaxed_positions_A": [[-5.5, 4.41, 6.87], [-8.02, 3.42, 6.86], [-6.38, 2.94, 7.87], [-8.9, 4.88, 7.87], [-7.59, 1.2, 8.68], [-10.11, 1.41, 8.68], [-7.52, 3.92, 9.29], [-5.0, 3.9, 9.29], [-8.8, 2.38, 10.13], [-6.28, 0.23, 10.13], [-9.44, 0.66, 11.07], [-6.92, 1.95, 11.07], [-6.9, 4.57, 11.88], [-9.42, 3.25, 11.88], [-6.27, 2.79, 12.83], [-8.79, 5.03, 12.83], [-5.05, 1.24, 13.74], [-7.57, 1.36, 13.74], [-10.06, 3.97, 14.21], [-7.54, 3.85, 14.21], [-8.84, 2.42, 15.12], [-6.33, 0.18, 15.12], [-8.22, 0.64, 16.06], [-5.7, 1.96, 16.06], [-5.7, 4.57, 16.88], [-8.22, 3.25, 16.88], [-6.33, 2.79, 17.81], [-8.84, 5.03, 17.81], [-7.54, 1.24, 18.72], [-10.06, 1.36, 18.72], [-7.57, 3.97, 19.19], [-5.05, 3.85, 19.19], [-8.79, 2.42, 20.11], [-6.27, 0.18, 20.11], [-9.5, 0.74, 21.15], [-6.9, 1.97, 21.07], [-6.91, 4.61, 21.89], [-9.34, 3.3, 21.86], [-6.28, 2.86, 22.83], [-8.76, 5.18, 22.87], [-5.01, 1.34, 23.77], [-7.52, 1.45, 23.79], [-10.1, 4.14, 24.04], [-7.55, 4.02, 24.31], [-8.89, 2.71, 25.14], [-6.28, 0.34, 25.25], [-7.81, 1.36, 26.35], [-5.09, 1.63, 26.34], [-0.46, 4.41, 6.87], [-2.98, 3.42, 6.86], [-1.35, 2.94, 7.87], [-3.86, 4.88, 7.87], [-2.55, 1.2, 8.68], [-5.07, 1.41, 8.68], [-2.48, 3.92, 9.29], [-15.07, 3.9, 9.29], [-3.77, 2.38, 10.13], [-1.25, 0.23, 10.13], [-4.4, 0.66, 11.07], [-1.88, 1.95, 11.07], [-1.86, 4.57, 11.88], [-4.38, 3.25, 11.88], [-1.23, 2.79, 12.83], [-3.75, 5.03, 12.83], [-0.01, 1.24, 13.74], [-2.53, 1.36, 13.74], [-5.02, 3.97, 14.21], [-2.51, 3.85, 14.21], [-3.81, 2.42, 15.12], [-1.29, 0.18, 15.12], [-3.18, 0.64, 16.06], [-0.66, 1.96, 16.06], [-0.66, 4.57, 16.88], [-3.18, 3.25, 16.88], [-1.29, 2.79, 17.81], [-3.81, 5.03, 17.81], [-2.51, 1.24, 18.72], [-5.02, 1.36, 18.72], [-2.53, 3.97, 19.19], [-0.01, 3.85, 19.19], [-3.75, 2.42, 20.11], [-1.23, 0.18, 20.11], [-4.39, 0.65, 21.05], [-1.86, 1.96, 21.02], [-1.88, 4.54, 21.82], [-4.41, 3.26, 21.87], [-1.18, 2.78, 22.76], [-3.76, 5.03, 22.79], [-15.07, 1.25, 23.76], [-2.47, 1.3, 23.59], [-5.02, 4.05, 24.27], [-2.47, 3.85, 24.1], [-3.66, 2.4, 24.98], [-1.28, 0.16, 25.13], [-2.63, 1.14, 26.07], [-15.14, 1.35, 26.35], [-10.54, 4.41, 6.87], [-13.05, 3.42, 6.86], [-11.42, 2.94, 7.87], [-13.94, 4.88, 7.87], [-12.63, 1.2, 8.68], [-0.03, 1.41, 8.68], [-12.55, 3.92, 9.29], [-10.04, 3.9, 9.29], [-13.84, 2.38, 10.13], [-11.32, 0.23, 10.13], [-14.48, 0.66, 11.07], [-11.96, 1.95, 11.07], [-11.94, 4.57, 11.88], [-14.46, 3.25, 11.88], [-11.3, 2.79, 12.83], [-13.82, 5.03, 12.83], [-10.09, 1.24, 13.74], [-12.6, 1.36, 13.74], [-15.1, 3.97, 14.21], [-12.58, 3.85, 14.21], [-13.88, 2.42, 15.12], [-11.36, 0.18, 15.12], [-13.25, 0.64, 16.06], [-10.74, 1.96, 16.06], [-10.74, 4.57, 16.88], [-13.25, 3.25, 16.88], [-11.36, 2.79, 17.81], [-13.88, 5.03, 17.81], [-12.58, 1.24, 18.72], [-15.1, 1.36, 18.72], [-12.6, 3.97, 19.19], [-10.09, 3.85, 19.19], [-13.82, 2.42, 20.11], [-11.3, 0.18, 20.11], [-14.46, 0.64, 21.06], [-11.97, 1.93, 21.07], [-11.93, 4.51, 21.79], [-14.47, 3.23, 21.83], [-11.17, 2.71, 22.75], [-13.78, 4.97, 22.78], [-10.04, 1.43, 24.02], [-12.56, 1.05, 23.86], [-15.04, 3.88, 24.22], [-12.52, 3.6, 23.99], [-13.74, 2.33, 25.06], [-11.53, 4.98, 25.34], [-13.27, 4.14, 26.26], [-12.2, 1.52, 26.31], [-13.63, 4.95, 49.56], [-0.44, 1.06, 49.55], [-11.74, 1.07, 49.53], [-2.34, 4.9, 49.53], [-11.74, 2.33, 47.57], [-13.65, 3.68, 47.56], [-2.31, 3.67, 47.54], [-0.45, 2.31, 47.54], [-2.28, 4.93, 45.59], [-11.76, 1.05, 45.58], [-0.42, 1.06, 45.56], [-13.67, 4.92, 45.55], [-0.39, 2.33, 43.6], [-2.32, 3.66, 43.59], [-13.63, 3.67, 43.58], [-11.78, 2.3, 43.57], [-13.62, 4.94, 41.61], [-0.44, 1.05, 41.6], [-11.75, 1.06, 41.59], [-2.34, 4.91, 41.58], [-11.74, 2.33, 39.62], [-13.67, 3.66, 39.61], [-2.32, 3.67, 39.6], [-0.46, 2.3, 39.59], [-2.31, 4.94, 37.63], [-11.79, 1.05, 37.62], [-0.44, 1.06, 37.61], [-13.69, 4.91, 37.6], [-0.43, 2.33, 35.64], [-2.35, 3.66, 35.63], [-13.67, 3.67, 35.62], [-11.81, 2.3, 35.61], [-13.66, 4.94, 33.65], [-0.47, 1.05, 33.64], [-11.79, 1.06, 33.63], [-2.38, 4.91, 33.62], [-11.73, 2.3, 31.66], [-13.68, 3.61, 31.66], [-2.37, 3.71, 31.58], [-0.53, 2.32, 31.63], [-2.35, 4.87, 29.5], [-11.67, 0.93, 29.72], [-0.48, 1.03, 29.69], [-13.69, 4.97, 29.73], [-0.43, 2.29, 27.74], [-10.06, 3.79, 27.36], [-13.63, 3.64, 27.87], [-11.82, 2.25, 27.81], [-13.63, 4.0, 50.7], [-0.47, 2.04, 50.73], [-11.71, 2.0, 50.7], [-2.35, 3.96, 50.68], [-6.07, 4.95, 49.56], [-8.0, 1.06, 49.55], [-4.19, 1.07, 49.53], [-9.89, 4.9, 49.53], [-4.18, 2.33, 47.57], [-6.1, 3.68, 47.56], [-9.86, 3.67, 47.54], [-8.0, 2.31, 47.54], [-9.84, 4.93, 45.59], [-4.21, 1.05, 45.58], [-7.97, 1.06, 45.56], [-6.12, 4.92, 45.55], [-7.95, 2.33, 43.6], [-9.87, 3.66, 43.59], [-6.08, 3.67, 43.58], [-4.22, 2.3, 43.57], [-6.07, 4.94, 41.61], [-7.99, 1.05, 41.6], [-4.2, 1.06, 41.59], [-9.9, 4.91, 41.58], [-4.19, 2.33, 39.62], [-6.11, 3.66, 39.61], [-9.87, 3.67, 39.6], [-8.02, 2.3, 39.59], [-9.86, 4.94, 37.63], [-4.23, 1.05, 37.62], [-7.99, 1.06, 37.61], [-6.14, 4.91, 37.6], [-7.98, 2.33, 35.64], [-9.91, 3.66, 35.63], [-6.11, 3.67, 35.62], [-4.26, 2.3, 35.61], [-6.1, 4.94, 33.65], [-8.03, 1.05, 33.64], [-4.23, 1.06, 33.63], [-9.93, 4.91, 33.62], [-4.21, 2.34, 31.65], [-6.13, 3.69, 31.62], [-9.89, 3.67, 31.66], [-8.04, 2.34, 31.67], [-9.78, 4.77, 29.61], [-4.23, 1.1, 29.62], [-8.1, 1.13, 29.71], [-6.2, 5.05, 29.67], [-7.97, 2.4, 27.75], [-2.31, 3.68, 27.37], [-6.27, 3.99, 27.62], [-4.53, 2.51, 27.74], [-6.07, 4.0, 50.7], [-8.03, 2.04, 50.73], [-4.16, 2.0, 50.7], [-9.91, 3.96, 50.68]], "largest_force_eV_per_A": 0.056}, "notes_on_the_results": {"warnings": ["Alone, the slab of Si₃Ge has states deep in its gap, as a face that isn't fully reconstructed does. Its bare levels, the dipole and the work may therefore be far from a real surface's, and so may the line-up where the crystals hardly bond.", "The joined cell has next to no gap in r²SCAN, so the offsets depend on how the states there are filled.", "The joined cell has rearranged, moving an atom of O in HfO₂ by 1.7 Å, and another search could end elsewhere.", "Alone, the slab of HfO₂ has rearranged, moving an atom of O by 1.8 Å. Its bare levels are that slab's, and the work is measured against it."]}, "run_times": ["structure search with the learned potential PET-MAD and D3 (248 atoms): 617 s on 16 vCPUs (AMD EPYC).", "r²SCAN+rVV10 potentials and edges of a bulk crystal in our DFT code, 2 runs (4 to 24 atoms): 4 to 12 s each on 16 vCPUs (AMD EPYC, Intel Xeon).", "HSE06 band edges of a bulk crystal in our DFT code (24 atoms): 25 s on 60 vCPUs (AMD EPYC).", "HSE06 band edges of a bulk crystal in our DFT code (4 atoms): 7 s on 16 vCPUs (AMD EPYC).", "r²SCAN+rVV10 relaxation of a slab in our DFT code, 3 runs (104 to 248 atoms): 104 to 3,677 s each on 16 vCPUs (AMD EPYC).", "r²SCAN+rVV10 single point of a slab in our DFT code, 3 runs (104 to 248 atoms): 59 to 443 s each on 16 vCPUs (AMD EPYC)."]}